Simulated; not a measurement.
{"material": "P6₃/mmc AlTi₄N₃(0001) on P-1 HfZrO₄(001) [baddeleyite (001)]", "family": "metals on semiconductors and insulators", "design": {"substrate": "HfZrO4", "film": "AlTi4N3", "fit": 1}, "method": "One abrupt interface between two stoichiometric slabs in vacuum, at 0 K, with the film strained to the substrate. Indices are on the axes of each space group's standard setting. Each crystal was relaxed beforehand in r²SCAN+rVV10 in VASP. The learned potential PET-MAD ranked its faces and endings, and with D3 chose the arrangement, and but for magnetic metals and some other magnets set the film's thinning and inner displacements and each slab's far face, which DFT holds as they are. r²SCAN+rVV10 in our DFT code (PAW, 480 eV, dipole correction) relaxed up to 6 Å on each side of the interface, and the same atoms of each slab alone, for up to three pairs of endings. The values are those of the pair with the highest work of separation less the cost of its two cuts, which is the potential's less what the bare slabs gain in DFT. Band edges are those of the unstrained bulk crystals in HSE06, plus any spin–orbit shift from r²SCAN in VASP, lined up by the atoms' potentials in each slab's middle, and followed to the interface along any field there.", "check_against_measurements": {"summary": "The barriers were compared with published measurements on 249 pairs, whatever face was measured and with a pair's two barriers related by its measured gap, and were 0.45 eV off for electrons and 0.53 for holes (root mean square), with the largest misses on wide gaps. Their differences between two substrates under one metal beat predicting none, though for electrons only narrowly without the gaps of over 5 eV, but those between two metals on one substrate didn't: they were 0.44 eV off against 0.38, though 70% of those measured at 0.2 eV or more had the right sign. The works were compared with those of 62 pairs, mostly from liquid drops on ceramics or glass and then raised by 28% (the median by which the solid metals' calculated surface energies exceed their liquids' measured surface tensions), and were 0.76 J/m² too high on average, most of all on nitrides, SiC and diamond, and their differences were worse than predicting none (1.04 against 0.54 J/m²). The dipole is unchecked. Where two metals' barriers were calculated to differ by 0.65 eV or more, the measured difference was typically a third of that, so a ranking of metals is the calculation's, and may not hold in real contacts. The 25 electron barriers that were calculated at 0.6 eV or less, with 1.5 eV or more for holes, were 0.5 eV too low on average. About a fifth of the library was added after this comparison: most of its magnets, ordered alloys and semimetals, every crystal of over 24 atoms, and those with Pr, Nd or a noble gas. Eleven electron barriers with those metals, seven of them Cr's, were then 0.77 eV off, or 0.43 without Cr on BN, which was 2.2 eV too low. Three more were stopped unfinished.", "properties": {"electron barrier": {"bar": "missed, with an error in a change of substrate of 0.63 eV, against a bar of 0.40 and 1.31 for predicting no change", "least_change_taken_as_resolved": "0.65 eV"}, "hole barrier": {"bar": "missed, with an error in a change of substrate of 0.80 eV, against a bar of 0.40 and 1.71 for predicting no change", "least_change_taken_as_resolved": "0.8 eV"}}, "failed": {"a barrier's change between two metals on one substrate": "an error of 0.44 eV, against a bar of 0.40 and 0.38 for predicting no change", "work of separation": "an error in a change of 1.04 J/m², against a bar of 0.45 and 0.54 for predicting no change"}}, "known_limit": "Against measurements of liquid metals on crystals with a gap, this method's works of separation did worse than predicting no change. They are those of ideal, clean faces, and can be many times the measured ones, above all on diamond, SiC and nitrides.", "warnings": ["HfZrO₄ is a small ordered cell, which stands for a crystal whose mixed atoms are usually disordered. Its gap and band edges may differ from a random one's by a few tenths of an eV.", "Nothing tests how far the two crystals would react in time, or whether this interface could be grown. Other faces, endings or oxygen contents can give very different values."], "caution": "Some of these results are doubtful; see the notes after them.", "substrate": {"formula": "HfZrO4", "space_group": "P-1", "lattice_lengths_A": [5.118, 5.194, 5.295], "face": "(001)", "cells_in_the_ending": 1, "outer_planes_before_relaxing": "O, ZrO at 0.8 Å, HfO at 1.6 Å, O₂ at 2.5 Å (the cut goes through a plane of O₂, and leaves it partly filled, with O)", "on_the_relaxed_bare_face": "each element's outermost atom lies at a depth of 0.0 Å for O, 0.9 Å for Zr and 1.2 Å for Hf", "hse06_gap_eV": 5.37, "r2scan_rvv10_gap_without_spin_orbit_coupling_eV": 4.29, "spin_orbit_coupling_included": true, "bare_ionisation_energy_eV": 8.3, "bare_electron_affinity_eV": 2.93}, "film": {"formula": "AlTi4N3", "space_group": "P6_3/mmc", "lattice_lengths_A": [2.978, 2.978, 23.392], "face": "(0001)", "cells_in_the_ending": 1, "outer_planes_before_relaxing": "Ti, N at 1.2 Å, Ti at 2.4 Å", "on_the_relaxed_bare_face": "each element's outermost atom lies at a depth of 0.0 Å for Ti, 1.1 Å for N and 9.3 Å for Al", "note": "The lattice lengths are the unstrained crystal's, and the bare levels the strained film's.", "bare_work_function_eV": 4.88}, "fit": "10 cells of AlTi₄N₃(0001) on 3 of HfZrO₄(001), with [1-100] along [010], in 79.7 Å² and 224 atoms; the film is strained by +3.1% and +0.7% in the plane and −1.1% along its normal", "values": {"electron_barrier_eV": 1.08, "hole_barrier_eV": 4.29, "work_of_separation_J_per_m2": 2.9, "shortest_distance_across_A": 1.87, "interface_dipole_eV": 0.87}, "standard_errors": {"work_of_separation_J_per_m2": 0.01, "electron_barrier_eV": 0.01, "hole_barrier_eV": 0.01, "interface_dipole_eV": 0.03}, "definitions": {"electron_barrier_eV": "The substrate's conduction edge less the Fermi level.", "hole_barrier_eV": "The Fermi level less the substrate's valence edge.", "work_of_separation_J_per_m2": "The energy to part the interface into two relaxed slabs, with the film still strained.", "shortest_distance_across_A": "The shortest distance between an atom of the substrate and one of the film.", "interface_dipole_eV": "How far joining raises the film's levels against the substrate's, from where a common vacuum level puts them.", "standard_errors": "Rough allowances for tied endings, a field in a slab, charge in r²SCAN's bands or a semimetal's gap on the k-mesh. They aren't statistical, and leave out the method's own error."}, "search": ["the learned potential PET-MAD, with D3's dispersion, relaxed 64 placings of 4 pairs of endings, and has a work of separation of 3.20 J/m² for this one", "HfZrO₄ ends, before relaxing and in one cell of its face, in O, ZrO at 0.8 Å, HfO at 1.6 Å, O₂ at 2.5 Å (the cut goes through a plane of O₂, and leaves it partly filled, with O)", "AlTi₄N₃ ends, before relaxing and in one cell of its face, in Ti, N at 1.2 Å, Ti at 2.4 Å", "HfZrO₄'s indices are on its ordered cell's axes, and its (001) is the (001) face of its parent baddeleyite"], "other_endings": ["in the same DFT with HfZrO₄ ending in O, HfO at 0.8 Å, ZrO at 1.5 Å, O₂ at 2.5 Å (the cut goes through a plane of O₂, and leaves it partly filled, with O), which ranks 0.02 J/m² behind: electron barrier 1.07 eV, hole barrier 4.30 eV, dipole +0.82 eV and work of separation 2.92 J/m², with a bare ionisation energy of 8.36 eV for HfZrO₄ and Ti–O nearest across (its joined cell's furthest atom, of O, moved 1.01 Å)", "in the same DFT with AlTi₄N₃ ending in Al, Ti at 2.2 Å, which ranks 0.88 J/m² behind: electron barrier 0.93 eV, hole barrier 4.44 eV, dipole +0.19 eV and work of separation 2.02 J/m², with a bare work function of 4.05 eV for AlTi₄N₃ and Al–O nearest across (its joined cell's furthest atom, of O, moved 1.59 Å; less sure, for a rearranged joined cell)", "another pair of endings ties with the first, in this ranking or in the potential's alone, so its values could have come first"], "bonding": "shortest distance across 1.87 Å (Ti–O, the film's atom first); contacts within 1.17 times their covalent radii and 0.7 Å of both atoms' shortest: Ti–O 15.0 per nm² at 1.87–2.31 Å", "structure": {"cell_A": [[0.012, 5.194, 0.0], [-15.355, 0.0, 0.0], [0.0, 0.0, 44.8]], "symbols": "O O Zr Hf O O O O Hf Zr O O O O Zr Hf O O O O Hf Zr O O O O Zr Hf O O O O Hf Zr O O O O Zr Hf O O O O Hf Zr O O O O Zr Hf O O O O Hf Zr O O O O Zr Hf O O O O Hf Zr O O O O Zr Hf O O O O Hf Zr O O O O Zr Hf O O O O Hf Zr O O O O Zr Hf O O O O Hf Zr O O O O Zr Hf O O O O Hf Zr O O O O Zr Hf O O O O Hf Zr O O O O Zr Hf O O O O Hf Zr O O Al Ti N Ti N Ti N Ti Al Ti N Ti N Ti N Ti Al Ti N Ti N Ti N Ti Al Ti N Ti N Ti N Ti Al Ti N Ti N Ti N Ti Al Ti N Ti N Ti N Ti Al Ti N Ti N Ti N Ti Al Ti N Ti N Ti N Ti Al Ti N Ti N Ti N Ti Al Ti N Ti N Ti N Ti", "substrate_atoms": 144, "positions_from_the_learned_potential_A": [[-7.43, 3.72, 6.76], [-5.13, 1.07, 7.1], [-8.67, 5.01, 7.66], [-6.3, 2.48, 7.94], [-9.88, 3.68, 8.42], [-7.87, 1.36, 8.83], [-7.49, 4.0, 9.33], [-5.55, 1.72, 9.87], [-8.97, 2.86, 10.24], [-6.73, 0.26, 10.62], [-10.17, 4.31, 10.99], [-8.32, 1.36, 11.58], [-7.84, 3.86, 11.89], [-6.02, 0.89, 12.58], [-9.4, 5.0, 12.85], [-7.19, 2.41, 13.28], [-5.46, 3.48, 13.56], [-8.75, 1.3, 14.26], [-8.26, 3.94, 14.48], [-6.43, 1.76, 15.18], [-9.82, 2.83, 15.46], [-7.61, 0.24, 15.89], [-5.87, 4.34, 16.16], [-9.19, 1.37, 16.87], [-8.68, 3.86, 17.09], [-6.88, 0.88, 17.8], [-5.14, 4.99, 18.08], [-8.05, 2.4, 18.51], [-6.32, 3.47, 18.78], [-9.62, 1.28, 19.49], [-9.12, 3.93, 19.7], [-7.29, 1.75, 20.41], [-5.57, 2.82, 20.68], [-8.47, 0.23, 21.11], [-6.73, 4.33, 21.39], [-10.04, 1.34, 22.11], [-9.55, 3.86, 22.35], [-7.72, 0.89, 23.05], [-6.0, 5.0, 23.33], [-8.89, 2.39, 23.71], [-7.21, 3.52, 24.1], [-5.33, 1.26, 24.75], [-10.0, 3.84, 24.96], [-8.14, 1.76, 25.67], [-6.44, 2.8, 25.97], [-9.26, 0.13, 26.19], [-7.51, 4.4, 26.66], [-4.95, 1.0, 27.52], [-2.31, 3.72, 6.76], [-0.01, 1.07, 7.1], [-3.55, 5.01, 7.66], [-1.18, 2.48, 7.94], [-4.76, 3.68, 8.42], [-2.76, 1.36, 8.83], [-2.37, 4.0, 9.33], [-0.43, 1.72, 9.87], [-3.85, 2.86, 10.24], [-1.61, 0.26, 10.62], [-5.05, 4.31, 10.99], [-3.2, 1.36, 11.58], [-2.72, 3.86, 11.89], [-0.9, 0.89, 12.58], [-4.28, 5.0, 12.85], [-2.07, 2.41, 13.28], [-0.34, 3.48, 13.56], [-3.63, 1.3, 14.26], [-3.14, 3.94, 14.48], [-1.31, 1.76, 15.18], [-4.7, 2.83, 15.46], [-2.49, 0.24, 15.89], [-0.75, 4.34, 16.16], [-4.07, 1.37, 16.87], [-3.56, 3.86, 17.09], [-1.76, 0.88, 17.8], [-0.02, 4.99, 18.08], [-2.93, 2.4, 18.51], [-1.21, 3.47, 18.78], [-4.5, 1.28, 19.49], [-4.0, 3.93, 19.7], [-2.18, 1.75, 20.41], [-0.45, 2.82, 20.68], [-3.36, 0.23, 21.11], [-1.62, 4.33, 21.39], [-4.93, 1.34, 22.12], [-4.43, 3.85, 22.36], [-2.61, 0.93, 23.07], [-0.89, 4.98, 23.28], [-3.86, 2.39, 23.74], [-2.21, 3.62, 24.13], [-0.27, 1.32, 24.63], [-4.86, 3.87, 25.0], [-3.04, 1.84, 25.76], [-1.31, 2.83, 25.89], [-3.72, 5.16, 26.16], [-1.64, 4.72, 26.57], [-15.17, 2.06, 26.98], [-12.54, 3.72, 6.76], [-10.25, 1.07, 7.1], [-13.79, 5.01, 7.66], [-11.42, 2.48, 7.94], [-15.0, 3.68, 8.42], [-12.99, 1.36, 8.83], [-12.6, 4.0, 9.33], [-10.67, 1.72, 9.87], [-14.09, 2.86, 10.24], [-11.85, 0.26, 10.62], [-15.29, 4.31, 10.99], [-13.44, 1.36, 11.58], [-12.96, 3.86, 11.89], [-11.14, 0.89, 12.58], [-14.52, 5.0, 12.85], [-12.31, 2.41, 13.28], [-10.58, 3.48, 13.56], [-13.87, 1.3, 14.26], [-13.38, 3.94, 14.48], [-11.55, 1.76, 15.18], [-14.94, 2.83, 15.46], [-12.73, 0.24, 15.89], [-10.99, 4.34, 16.16], [-14.31, 1.37, 16.87], [-13.8, 3.86, 17.09], [-12.0, 0.88, 17.8], [-10.26, 4.99, 18.08], [-13.17, 2.4, 18.51], [-11.44, 3.47, 18.78], [-14.73, 1.28, 19.49], [-14.24, 3.93, 19.7], [-12.41, 1.75, 20.41], [-10.68, 2.82, 20.68], [-13.59, 0.23, 21.11], [-11.85, 4.33, 21.39], [-15.17, 1.33, 22.1], [-14.65, 3.84, 22.33], [-12.81, 0.94, 22.97], [-11.15, 4.97, 23.3], [-14.03, 2.38, 23.71], [-12.4, 3.57, 24.23], [-10.44, 1.25, 24.68], [-15.05, 3.92, 24.9], [-13.08, 1.42, 25.53], [-11.5, 2.67, 25.91], [-14.54, 0.27, 26.23], [-12.6, 3.65, 27.43], [-10.89, 1.13, 27.38], [-9.41, 0.11, 38.04], [-7.87, 4.46, 35.83], [-7.87, 1.0, 34.7], [-9.41, 0.14, 33.52], [-7.87, 4.46, 32.29], [-7.89, 1.0, 31.03], [-9.41, 0.15, 29.88], [-7.84, 4.41, 28.64], [-12.48, 0.11, 38.04], [-10.94, 4.46, 35.83], [-10.94, 1.0, 34.7], [-12.48, 0.14, 33.52], [-10.92, 4.47, 32.29], [-10.95, 1.01, 31.05], [-12.46, 0.16, 29.89], [-10.91, 4.52, 28.67], [-10.94, 2.7, 38.04], [-9.41, 1.86, 35.83], [-9.4, 3.6, 34.7], [-10.94, 2.73, 33.52], [-9.4, 1.87, 32.29], [-9.4, 3.6, 31.02], [-10.93, 2.76, 29.85], [-9.42, 1.87, 28.75], [-0.2, 0.11, 38.04], [-14.01, 4.46, 35.83], [-14.01, 1.0, 34.7], [-0.2, 0.14, 33.52], [-14.0, 4.46, 32.3], [-14.01, 1.02, 31.08], [-0.2, 0.13, 29.93], [-13.91, 4.46, 28.87], [-14.01, 2.7, 38.04], [-12.48, 1.86, 35.83], [-12.47, 3.6, 34.7], [-14.01, 2.73, 33.52], [-12.47, 1.87, 32.3], [-12.46, 3.6, 31.07], [-14.02, 2.72, 29.88], [-12.44, 1.92, 28.76], [-3.27, 0.11, 38.04], [-1.72, 4.46, 35.83], [-1.73, 1.0, 34.7], [-3.27, 0.14, 33.52], [-1.72, 4.47, 32.3], [-1.76, 1.0, 31.04], [-3.27, 0.18, 29.88], [-1.76, 4.5, 28.62], [-1.73, 2.7, 38.04], [-0.2, 1.86, 35.83], [-0.19, 3.6, 34.7], [-1.73, 2.73, 33.52], [-0.2, 1.87, 32.3], [-0.21, 3.61, 31.05], [-1.74, 2.76, 29.89], [-0.21, 1.83, 28.81], [-6.34, 0.11, 38.04], [-4.8, 4.46, 35.83], [-4.8, 1.0, 34.7], [-6.34, 0.14, 33.52], [-4.79, 4.47, 32.3], [-4.79, 1.01, 31.1], [-6.36, 0.13, 29.87], [-4.76, 4.54, 28.82], [-4.8, 2.7, 38.04], [-3.27, 1.86, 35.83], [-3.26, 3.6, 34.7], [-4.8, 2.73, 33.52], [-3.26, 1.88, 32.3], [-3.24, 3.6, 31.04], [-4.78, 2.76, 29.9], [-3.3, 1.94, 28.66], [-7.87, 2.7, 38.04], [-6.34, 1.86, 35.83], [-6.33, 3.6, 34.7], [-7.87, 2.73, 33.52], [-6.34, 1.87, 32.3], [-6.35, 3.62, 31.06], [-7.85, 2.72, 29.86], [-6.22, 1.86, 28.85]], "relaxed_positions_A": [[-7.43, 3.72, 6.76], [-5.13, 1.07, 7.1], [-8.67, 5.01, 7.66], [-6.3, 2.48, 7.94], [-9.88, 3.68, 8.42], [-7.87, 1.36, 8.83], [-7.49, 4.0, 9.33], [-5.55, 1.72, 9.87], [-8.97, 2.86, 10.24], [-6.73, 0.26, 10.62], [-10.17, 4.31, 10.99], [-8.32, 1.36, 11.58], [-7.84, 3.86, 11.89], [-6.02, 0.89, 12.58], [-9.4, 5.0, 12.85], [-7.19, 2.41, 13.28], [-5.46, 3.48, 13.56], [-8.75, 1.3, 14.26], [-8.26, 3.94, 14.48], [-6.43, 1.76, 15.18], [-9.82, 2.83, 15.46], [-7.61, 0.24, 15.89], [-5.87, 4.34, 16.16], [-9.19, 1.37, 16.87], [-8.68, 3.86, 17.09], [-6.88, 0.88, 17.8], [-5.14, 4.99, 18.08], [-8.05, 2.4, 18.51], [-6.32, 3.47, 18.78], [-9.62, 1.28, 19.49], [-9.12, 3.93, 19.7], [-7.29, 1.75, 20.41], [-5.57, 2.82, 20.68], [-8.47, 0.23, 21.11], [-6.73, 4.33, 21.39], [-10.04, 1.37, 22.09], [-9.56, 3.88, 22.35], [-7.7, 0.92, 22.99], [-6.0, 4.99, 23.35], [-8.86, 2.41, 23.71], [-7.21, 3.56, 24.09], [-5.32, 1.25, 24.72], [-9.99, 3.87, 24.99], [-8.05, 1.71, 25.56], [-6.39, 2.75, 26.02], [-9.18, 0.17, 26.22], [-7.5, 4.34, 26.68], [-5.06, 1.05, 27.49], [-2.31, 3.72, 6.76], [-0.01, 1.07, 7.1], [-3.55, 5.01, 7.66], [-1.18, 2.48, 7.94], [-4.76, 3.68, 8.42], [-2.76, 1.36, 8.83], [-2.37, 4.0, 9.33], [-0.43, 1.72, 9.87], [-3.85, 2.86, 10.24], [-1.61, 0.26, 10.62], [-5.05, 4.31, 10.99], [-3.2, 1.36, 11.58], [-2.72, 3.86, 11.89], [-0.9, 0.89, 12.58], [-4.28, 5.0, 12.85], [-2.07, 2.41, 13.28], [-0.34, 3.48, 13.56], [-3.63, 1.3, 14.26], [-3.14, 3.94, 14.48], [-1.31, 1.76, 15.18], [-4.7, 2.83, 15.46], [-2.49, 0.24, 15.89], [-0.75, 4.34, 16.16], [-4.07, 1.37, 16.87], [-3.56, 3.86, 17.09], [-1.76, 0.88, 17.8], [-0.02, 4.99, 18.08], [-2.93, 2.4, 18.51], [-1.21, 3.47, 18.78], [-4.5, 1.28, 19.49], [-4.0, 3.93, 19.7], [-2.18, 1.75, 20.41], [-0.45, 2.82, 20.68], [-3.36, 0.23, 21.11], [-1.62, 4.33, 21.39], [-4.93, 1.36, 22.09], [-4.43, 3.87, 22.35], [-2.61, 0.91, 23.03], [-0.89, 4.96, 23.3], [-3.82, 2.39, 23.73], [-2.16, 3.58, 24.07], [-0.21, 1.25, 24.6], [-4.86, 3.85, 25.02], [-3.02, 1.82, 25.66], [-1.31, 2.79, 25.94], [-3.77, 5.2, 26.18], [-1.79, 4.66, 26.57], [-15.26, 1.81, 26.95], [-12.54, 3.72, 6.76], [-10.25, 1.07, 7.1], [-13.79, 5.01, 7.66], [-11.42, 2.48, 7.94], [-15.0, 3.68, 8.42], [-12.99, 1.36, 8.83], [-12.6, 4.0, 9.33], [-10.67, 1.72, 9.87], [-14.09, 2.86, 10.24], [-11.85, 0.26, 10.62], [-15.29, 4.31, 10.99], [-13.44, 1.36, 11.58], [-12.96, 3.86, 11.89], [-11.14, 0.89, 12.58], [-14.52, 5.0, 12.85], [-12.31, 2.41, 13.28], [-10.58, 3.48, 13.56], [-13.87, 1.3, 14.26], [-13.38, 3.94, 14.48], [-11.55, 1.76, 15.18], [-14.94, 2.83, 15.46], [-12.73, 0.24, 15.89], [-10.99, 4.34, 16.16], [-14.31, 1.37, 16.87], [-13.8, 3.86, 17.09], [-12.0, 0.88, 17.8], [-10.26, 4.99, 18.08], [-13.17, 2.4, 18.51], [-11.44, 3.47, 18.78], [-14.73, 1.28, 19.49], [-14.24, 3.93, 19.7], [-12.41, 1.75, 20.41], [-10.68, 2.82, 20.68], [-13.59, 0.23, 21.11], [-11.85, 4.33, 21.39], [-15.15, 1.35, 22.07], [-14.65, 3.84, 22.33], [-12.79, 0.95, 22.95], [-11.13, 4.99, 23.33], [-14.02, 2.37, 23.73], [-12.4, 3.61, 24.25], [-10.41, 1.27, 24.67], [-15.06, 3.84, 24.94], [-13.02, 1.43, 25.51], [-11.47, 2.69, 25.94], [-14.39, 0.16, 26.22], [-12.64, 3.68, 27.38], [-10.9, 1.14, 27.38], [-9.45, 0.1, 38.08], [-7.9, 4.45, 35.88], [-7.91, 0.99, 34.75], [-9.45, 0.13, 33.56], [-7.91, 4.45, 32.33], [-7.91, 0.96, 31.07], [-9.42, 0.13, 29.9], [-7.87, 4.37, 28.67], [-12.52, 0.1, 38.08], [-10.97, 4.45, 35.88], [-10.98, 0.99, 34.75], [-12.52, 0.13, 33.56], [-10.96, 4.46, 32.33], [-11.0, 0.97, 31.09], [-12.5, 0.16, 29.91], [-10.96, 4.55, 28.72], [-10.98, 2.69, 38.08], [-9.45, 1.85, 35.88], [-9.44, 3.59, 34.75], [-10.98, 2.73, 33.56], [-9.45, 1.86, 32.33], [-9.46, 3.6, 31.05], [-10.99, 2.74, 29.87], [-9.46, 1.82, 28.8], [-0.24, 0.1, 38.08], [-14.05, 4.45, 35.88], [-14.05, 0.99, 34.75], [-0.24, 0.13, 33.56], [-14.05, 4.46, 32.34], [-14.04, 1.03, 31.1], [-0.24, 0.12, 29.9], [-13.96, 4.44, 28.89], [-14.05, 2.69, 38.08], [-12.52, 1.85, 35.88], [-12.51, 3.59, 34.75], [-14.05, 2.73, 33.56], [-12.51, 1.86, 32.34], [-12.5, 3.58, 31.1], [-14.08, 2.69, 29.88], [-12.48, 1.94, 28.79], [-3.31, 0.1, 38.08], [-1.76, 4.45, 35.88], [-1.77, 0.99, 34.75], [-3.31, 0.13, 33.56], [-1.76, 4.46, 32.32], [-1.79, 0.98, 31.04], [-3.3, 0.15, 29.9], [-1.8, 4.44, 28.63], [-1.77, 2.69, 38.08], [-0.23, 1.85, 35.88], [-0.23, 3.59, 34.75], [-1.77, 2.73, 33.56], [-0.24, 1.86, 32.33], [-0.23, 3.59, 31.07], [-1.77, 2.75, 29.91], [-0.27, 1.83, 28.78], [-6.38, 0.1, 38.08], [-4.83, 4.45, 35.88], [-4.84, 0.99, 34.75], [-6.38, 0.13, 33.56], [-4.83, 4.46, 32.34], [-4.85, 0.99, 31.12], [-6.44, 0.11, 29.89], [-4.83, 4.55, 28.83], [-4.84, 2.69, 38.08], [-3.3, 1.85, 35.88], [-3.3, 3.59, 34.75], [-4.84, 2.73, 33.56], [-3.3, 1.87, 32.33], [-3.29, 3.59, 31.07], [-4.82, 2.75, 29.91], [-3.35, 1.91, 28.77], [-7.91, 2.69, 38.08], [-6.37, 1.85, 35.88], [-6.37, 3.59, 34.75], [-7.91, 2.73, 33.56], [-6.38, 1.86, 32.34], [-6.38, 3.61, 31.09], [-7.91, 2.71, 29.9], [-6.3, 1.85, 28.87]], "largest_force_eV_per_A": 0.053}, "notes_on_the_results": {"warnings": ["HfZrO₄'s bare levels, and so the dipole, are those of its partly filled plane, and may be far from a real surface's. So may the line-up, where the crystals hardly bond.", "The crystals have begun to react or mix, and the values include that. These atoms have lost at least half of their shortest bonds to their own crystal, and are bonded to the other: 1 O of HfZrO₄ (from Zr to Ti)."]}, "run_times": ["structure search with the learned potential PET-MAD and D3 (224 atoms): 616 s on 16 vCPUs (AMD EPYC).", "r²SCAN+rVV10 potentials and edges of a bulk crystal in our DFT code (12 atoms): 6 s on 16 vCPUs (AMD EPYC).", "HSE06 band edges of a bulk crystal in our DFT code (12 atoms): 9 s on 16 vCPUs (AMD EPYC).", "r²SCAN+rVV10 relaxation of a slab in our DFT code, 7 runs (80 to 224 atoms): 162 to 2,748 s each on 16 vCPUs (AMD EPYC, Intel Xeon).", "r²SCAN+rVV10 single point of a slab in our DFT code, 7 runs (80 to 224 atoms): 71 to 573 s each on 16 vCPUs (AMD EPYC, Intel Xeon)."]}